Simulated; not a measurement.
{"property": "how strain changes a point defect's energies", "host": "zinc-blende ZnS", "formula": "ZnS", "defect": "Sc on a site of Zn", "symbol": "Sc_Zn", "method": "Plane-wave PAW DFT, in a supercell of 256 sites with one k-point away from Γ, Gaussian smearing of 0.01 eV and no symmetry, at 0 K and without vibrations, dispersion or spin–orbit coupling. Each charge starts from its own lowest site, structure and spin, which a search of many sites, rebonded shapes and random moves had found in r²SCAN and HSE06, without strain. HSE06 relaxed the atoms to 0.005 eV/Å without strain, and to 0.01 at each strain of the series. DD-r²SCAN and r²SCAN each moved the atoms again, without strain. Each method has its own lattice and elastic constants, and its cutoff's middle is 390 eV in HSE06, 450 eV in DD-r²SCAN and 450 eV in r²SCAN. DD-r²SCAN is a dielectric-dependent global hybrid on r²SCAN, whose 18.4% of exact exchange is the inverse of r²SCAN's optical permittivity. G₀W₀ gives only the slope of the host's gap, on r²SCAN's orbitals and lattice and among 6×6×6 k-points. Each relaxed cell was searched for lower electronic states, with an open shell's net spin held. A strained one starts from the unstrained structure and magnetic order, so another form may come lower under strain. Dipoles come from the stress less the perfect supercell's, averaged over the defect's own symmetry. Charged formation energies have Kumagai and Oba's correction, with r²SCAN's static permittivity and its slope in the strain. Their dipoles take the band edge's own slope, in place of the program's estimated offset.", "known_error": "Against measurements, and as a share of their mean size, HSE06 missed the volumes of 12 dopants in Si, Ge, GaAs and diamond by 20% on average, the pressure shifts of 16 levels in Si, Ge, GaAs and InP by 19%, and the traceless dipoles of 6 defects in Si and diamond by 26%, with every clear sign right. Most of those levels' shifts are largely the band's own. No other host was checked, and so no oxide or nitride.", "definitions": "Strain and stress are positive in tension. The conventional cell's a lies along x and its b in the plane of x and y, and tensors are listed as xx, yy, zz, yz, xz and xy. The elastic dipole is minus the formation energy's slope in the strain, with the atoms' chemical potentials fixed. The relaxation volume is that energy's slope in the pressure, where 1 Å³ is 6.24 meV/GPa. It's the crystal's change of volume at a fixed number of sites. An atom's listed neighbours are only its nearest, and may leave out bonds that are over about a tenth longer. A charged defect's values depend on where its electrons go, and have the Fermi level tied to the valence band's top unless they name the conduction band. Where a strain splits either edge, dipoles and slopes take its mean, while the series takes the highest valence state and the lowest conduction one. Under biaxial strain the crystal is a film on the named plane with a free face, and under uniaxial stress a bar along the named direction with free sides, both by linear elasticity. Slopes are for the printed orientation under each equivalent plane or direction. The series takes at each sign the one that lowers the energy most, as if the defect could turn. Each charge is oriented and turned by itself, so the difference of two charges' printed slopes needn't be a level's.", "notes": [], "host_crystal": {"space_group": "F-43m", "a_b_c_Å": {"HSE06": [5.425, 5.425, 5.425], "DD-r²SCAN": [5.393, 5.393, 5.393], "r²SCAN": [5.39, 5.39, 5.39]}, "volume_per_atom_Å3": {"HSE06": 19.96, "DD-r²SCAN": 19.61, "r²SCAN": 19.58}, "bulk_modulus_GPa": {"HSE06": 75, "DD-r²SCAN": 80, "r²SCAN": 79}, "elastic_constants_in_HSE06_GPa": {"C11": 103, "C12": 61, "C44": 48}, "band_gap_eV": {"HSE06": 3.28, "DD-r²SCAN": 3.93, "r²SCAN": 2.71}, "gap_under_pressure_meV_per_GPa": {"HSE06": 63.2, "DD-r²SCAN": 61.6, "r²SCAN": 58.5, "G₀W₀": 63.8}, "dipole_to_add_per_unit_charge_for_the_conduction_band_in_HSE06_eV": [4.7, 4.7, 4.7, 0.0, 0.0, 0.0]}, "states": [{"charge": 1, "net_spin_μB": 0, "structure_in_HSE06": {"point_group_within_0.04_Å": "-43m", "in_words": "One Sc has 4 S at 2.44 Å, and lies on a site of Zn, which in the perfect crystal has 4 neighbours at a mean 2.35 Å.", "nearest_atoms_Å": ["Sc 0.00 0.00 0.00", "S 1.41 1.41 1.41", "S 1.41 -1.41 -1.41", "S -1.41 1.41 -1.41", "S -1.41 -1.41 1.41"]}, "Bader_charges_and_volumes_in_HSE06": "Sc +1.90 e and 11.5 Å³; the perfect host's S -0.98 e and 26.7 Å³; the perfect host's Zn +0.98 e and 13.2 Å³", "elastic_dipole_eV": {"HSE06": [6.0, 6.0, 6.0, 0.0, 0.0, 0.0], "DD-r²SCAN": [6.6, 6.6, 6.6, 0.0, 0.0, 0.0], "r²SCAN": [6.6, 6.6, 6.6, 0.0, 0.0, 0.0]}, "relaxation_volume_Å3": {"HSE06": 12.8, "DD-r²SCAN": 13.1, "r²SCAN": 13.4}, "relaxation_volume_with_the_Fermi_level_at_the_conduction_band_Å3": {"HSE06": 22.9, "DD-r²SCAN": 23.0, "r²SCAN": 22.8}, "slopes_of_the_formation_energy": {"meV_per_%_of_biaxial_strain": {"(0 0 1), (0 1 0), (1 0 0)": {"HSE06": -49, "DD-r²SCAN": -52, "r²SCAN": -53}}, "meV_per_%_of_strain_under_uniaxial_stress": {"[1 1 0], [1 -1 0], [1 0 -1], [0 1 1], [0 1 -1], [1 0 1]": {"HSE06": -25, "DD-r²SCAN": -27, "r²SCAN": -27}}}}, {"charge": 0, "net_spin_μB": 1, "structure_in_HSE06": {"point_group_within_0.04_Å": "-42m", "in_words": "One Sc has 4 S at 2.52 Å, and lies on a site of Zn, which in the perfect crystal has 4 neighbours at a mean 2.35 Å. The largest moments, in μB, are 0.75 on Sc.", "nearest_atoms_Å": ["Sc 0.00 0.00 0.00", "S 1.45 -1.44 -1.47", "S -1.44 1.44 -1.47", "S -1.45 -1.44 1.47", "S 1.44 1.44 1.47"]}, "Bader_charges_and_volumes_in_HSE06": "Sc +1.54 e and 13.8 Å³", "elastic_dipole_eV": {"HSE06": [5.2, 5.2, 6.3, 0.0, 0.0, 0.0], "DD-r²SCAN": [5.7, 5.7, 7.0, 0.0, 0.0, 0.0], "r²SCAN": [5.3, 5.3, 6.8, 0.0, 0.0, 0.0]}, "relaxation_volume_Å3": {"HSE06": 11.9, "DD-r²SCAN": 12.2, "r²SCAN": 11.9}, "slopes_of_the_formation_energy": {"meV_per_%_of_biaxial_strain": {"(0 0 1)": {"HSE06": -29, "DD-r²SCAN": -31, "r²SCAN": -25}, "(0 1 0), (1 0 0)": {"HSE06": -54, "DD-r²SCAN": -58, "r²SCAN": -58}}, "meV_per_%_of_strain_under_uniaxial_stress": {"[1 1 0], [1 -1 0]": {"HSE06": -15, "DD-r²SCAN": -16, "r²SCAN": -13}, "[1 0 -1], [0 1 1], [0 1 -1], [1 0 1]": {"HSE06": -28, "DD-r²SCAN": -30, "r²SCAN": -30}}}}], "levels": [{"transition": "(+1/0)", "above_the_valence_band_eV": {"HSE06": 3.04, "DD-r²SCAN": 3.25, "r²SCAN": 2.63}, "growth_of_its_distance_from_the_valence_band_meV_per_GPa": {"HSE06": -6, "DD-r²SCAN": -6, "r²SCAN": -10}, "growth_of_its_distance_from_the_conduction_band_meV_per_GPa": {"HSE06": 69, "DD-r²SCAN": 67, "r²SCAN": 68}}], "agreement_of_the_methods": "Each of the defect's volumes and slopes has 3 methods. Of the 11 that aren't close to zero, they agree on every sign, and their range is a median 7% of the largest size. They agree on the order of the charges' volumes.", "series_in_HSE06": {"hydrostatic_pressure": {"volume_change_%": [-1.5, 0.0, 1.5], "pressure_GPa": [1.16, 0.0, -1.09], "band_gap_eV": [3.355, 3.284, 3.213], "charge_+1": {"change_in_formation_energy_meV": [91, 0, -88], "the_same_at_the_conduction_band_meV": [162, 0, -159], "mean_distance_from_Sc_to_its_4_nearest_S_Å": [2.433, 2.441, 2.448]}, "charge_0": {"change_in_formation_energy_meV": [85, 0, -82], "mean_distance_from_Sc_to_its_4_nearest_S_Å": [2.503, 2.516, 2.529]}, "(+1/0)_above_the_valence_band_eV": [3.033, 3.039, 3.045]}, "biaxial_strain_on_(0 0 1)_unless_another_is_named": {"strain_%": [-2.0, -1.0, 0.0, 1.0, 2.0], "stress_GPa": [-1.97, -0.95, 0.0, 0.9, 1.75], "volume_change_per_unit_strain": 0.82, "band_gap_eV": [3.3, 3.295, 3.284, 3.194, 3.108], "rise_of_the_valence_top_beyond_its_mean_slope_meV": [58, 27, 0, 50, 95], "what_spin–orbit_coupling_would_add_to_that_rise_meV": [-1, -1, 0, -14, -19], "charge_+1": {"change_in_formation_energy_meV": [148, 75, 0, -1, -10], "the_same_at_the_conduction_band_meV": [164, 86, 0, -91, -186], "mean_distance_from_Sc_to_its_4_nearest_S_Å": [2.432, 2.436, 2.441, 2.446, 2.451]}, "charge_0": {"plane": ["(0 0 1)", "(0 0 1)", null, "(0 1 0)", "(0 1 0)"], "change_in_formation_energy_meV": [48, 27, 0, -59, -126], "mean_distance_from_Sc_to_its_4_nearest_S_Å": [2.503, 2.51, 2.516, 2.521, 2.529]}, "(+1/0)_above_the_valence_band_eV": [2.939, 2.991, 3.039, 2.981, 2.923]}, "uniaxial_stress_along_[1 1 0]_unless_another_is_named": {"strain_%": [-1.0, 0.0, 1.0], "stress_GPa": [-0.96, 0.0, 0.93], "volume_change_per_unit_strain": 0.42, "band_gap_eV": [3.26, 3.284, 3.237], "rise_of_the_valence_top_beyond_its_mean_slope_meV": [42, 0, 25], "what_spin–orbit_coupling_would_add_to_that_rise_meV": [-13, 0, -5], "charge_+1": {"change_in_formation_energy_meV": [66, 0, -1], "the_same_at_the_conduction_band_meV": [42, 0, -48], "mean_distance_from_Sc_to_its_4_nearest_S_Å": [2.439, 2.441, 2.443]}, "charge_0": {"direction": ["[1 1 0]", null, "[1 0 -1]"], "change_in_formation_energy_meV": [13, 0, -30], "mean_distance_from_Sc_to_its_4_nearest_S_Å": [2.513, 2.516, 2.519]}, "(+1/0)_above_the_valence_band_eV": [2.987, 3.039, 3.01]}}, "run_times": ["HSE06 relaxation and search for lower states of the perfect supercell, in the DFT code (256 atoms): 50 s on one H200.", "HSE06 relaxation and search for lower states, in the DFT code (256 atoms): 2,078 s on 32 vCPUs (AMD EPYC 9755).", "HSE06 relaxations and searches for lower states under strain of the perfect supercell, in the DFT code, 5 runs (256 atoms): 87 to 180 s each on one H200.", "HSE06 relaxations and searches for lower states under strain, in the DFT code, 2 runs (256 atoms): 417 to 1,084 s each on one H100.", "HSE06 relaxation and search for lower states, in the DFT code (256 atoms): 181 s on one H100.", "DD-r²SCAN relaxation and search for lower states of the perfect supercell, in the DFT code (256 atoms): 86 s on one H200.", "DD-r²SCAN relaxation and search for lower states, in the DFT code, 2 runs (256 atoms): 98 to 281 s each on one H100.", "r²SCAN relaxation and search for lower states of the perfect supercell, in the DFT code (256 atoms): 191 s on 32 vCPUs (AMD EPYC).", "r²SCAN relaxation and search for lower states, in the DFT code, 2 runs (256 atoms): 316 to 1,293 s each on 32 vCPUs (AMD EPYC 9755)."]}